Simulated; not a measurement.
{"material": "Pnma LaInO₃(100) on Fd-3m Ge(110)", "family": "junctions of semiconductors and insulators", "design": {"substrate": "Ge", "film": "LaInO3", "fit": 1}, "method": "One abrupt interface between two stoichiometric slabs in vacuum, at 0 K, with the film strained to the substrate. Each crystal was relaxed beforehand in r²SCAN+rVV10 in VASP. The learned potential PET-MAD ranked its faces and endings, and with D3 chose the arrangement, and but for a ferromagnet set the film's thinning and inner displacements and each slab's far face, which DFT holds as they are. r²SCAN+rVV10 in our DFT code (PAW, 480 eV, dipole correction) relaxed up to 6 Å on each side of the interface, and the same atoms of each slab alone, for up to three pairs of endings. The values are those of the pair with the highest work of separation less what its two cuts cost in the potential. Band edges are those of the unstrained bulk crystals in HSE06, plus any spin–orbit shift from r²SCAN in VASP, lined up by the atoms' potentials in each slab's middle, and followed to the interface along any field there.", "check_against_measurements": {"summary": "The valence offsets were compared with published measurements on 103 pairs, whatever face was measured, and the conduction offsets on 40, many of them derived from measured gaps. They were 0.91 and 0.93 eV off (root mean square). Half of the valence offsets were within 0.38 eV, but 19 missed by over 1 eV, and the worst by 3.9 eV. Sorted afterwards, those with a face that is said to be made neutral by a partly filled plane, or with a warning of a field, did no better than predicting no change, and those with a gap of over 6 eV were about 1.2 eV off. The work and the dipole are unchecked. About a fifth of the library was added after this comparison: most of its magnets, ordered alloys and semimetals, every crystal of over 24 atoms, and those with Pr, Nd or a noble gas.", "properties": {"valence offset": {"bar": "missed, with a mean error in a change of 0.92 eV, against a bar of 0.35 and 1.76 for predicting no change", "least_change_taken_as_resolved": "0.95 eV"}, "conduction offset": {"bar": "missed, with a mean error in a change of 0.70 eV, against a bar of 0.35 and 1.42 for predicting no change", "least_change_taken_as_resolved": "0.95 eV"}}}, "known_limit": "Our DFT code often warns that a k-mesh, which is shifted off Γ, lacks the crystal's symmetry. For 107 bulk crystals with that warning, the HSE06 gaps were within 0.1 eV of VASP's. Its effect on the slabs is untested. A slab of diamond, Si, Ge or a Si–Ge alloy has its far face, away from the interface, capped with hydrogen, which the counts of atoms include.", "warnings": ["Nothing tests whether the two crystals would react, or whether this interface could be grown. Other faces, endings or oxygen contents can give very different values."], "caution": "Some of these results are doubtful; see the notes after them.", "substrate": {"formula": "Ge", "space_group": "Fd-3m", "lattice_lengths_A": [5.658, 5.658, 5.658], "face": "(110)", "cells_in_the_ending": 1, "outer_planes_before_relaxing": "Ge₂, Ge₂ at 2.0 Å", "hse06_gap_eV": 0.67, "spin_orbit_coupling_included": true, "bare_ionisation_energy_eV": 4.75, "bare_electron_affinity_eV": 4.08}, "film": {"formula": "LaInO3", "space_group": "Pnma", "lattice_lengths_A": [5.941, 8.227, 5.723], "face": "(100)", "cells_in_the_ending": 1, "outer_planes_before_relaxing": "O₂, LaO at 0.9 Å, In₂O at 1.3 Å, La at 1.5 Å", "hse06_gap_eV": 4.35, "spin_orbit_coupling_included": true, "bare_ionisation_energy_eV": 6.91, "bare_electron_affinity_eV": 2.56}, "fit": "1 cell of LaInO₃(100) on 2 of Ge(110), with [001] along [001], in 45.3 Å² and 118 atoms; the film is strained by −1.1% and −2.7% in the plane and +2.0% along its normal", "values": {"valence_offset_eV": -2.76, "conduction_offset_eV": 0.92, "work_of_separation_J_per_m2": 1.49, "shortest_distance_across_A": 1.85, "interface_dipole_eV": -0.61, "alignment": "straddling (type I), with the lower conduction edge in Ge and the higher valence edge in Ge"}, "standard_errors": {}, "definitions": {"valence_offset_eV": "The film's valence edge less the substrate's.", "conduction_offset_eV": "The film's conduction edge less the substrate's.", "work_of_separation_J_per_m2": "The energy to part the interface into two relaxed slabs, with the film still strained.", "shortest_distance_across_A": "The shortest distance between an atom of the substrate and one of the film.", "interface_dipole_eV": "How far joining raises the film's levels against the substrate's, from where a common vacuum level puts them."}, "search": ["the learned potential PET-MAD, with D3's dispersion, relaxed 32 placings, and has a work of separation of 1.48 J/m² for this one", "Ge ends, before relaxing and in one cell of its face, in Ge₂, Ge₂ at 2.0 Å", "LaInO₃ ends, before relaxing and in one cell of its face, in O₂, LaO at 0.9 Å, In₂O at 1.3 Å, La at 1.5 Å"], "other_endings": [], "bonding": "shortest distance across 1.85 Å (O–Ge, the film's atom first); contacts within 1.17 times their covalent radii and 0.7 Å of both atoms' shortest: O–Ge 4.4 per nm² at 1.85–1.86 Å, In–Ge 4.4 per nm² at 2.84–2.89 Å, La–Ge 4.4 per nm² at 3.22–3.47 Å", "structure": {"cell_A": [[0.0, 5.658, 0.0], [-8.002, 0.0, 0.0], [0.0, 0.0, 56.0]], "symbols": "Ge Ge Ge Ge Ge Ge Ge Ge Ge Ge Ge Ge Ge Ge Ge Ge Ge Ge Ge Ge Ge Ge H H Ge Ge Ge Ge Ge Ge Ge Ge Ge Ge Ge Ge Ge Ge Ge Ge Ge Ge Ge Ge Ge Ge H H O O La O In In O La O O O O La O In In O La O O O O La O In In O La O O O O La O In In O La O O O O La O In In O La O O O O La O In In O La O O O O La O In In O La O O", "substrate_atoms": 48, "positions_from_the_learned_potential_A": [[-2.0, 4.23, 7.82], [-4.0, 2.85, 7.82], [-4.0, 1.42, 9.79], [-2.0, 0.0, 9.79], [-2.0, 4.25, 11.8], [-4.0, 2.83, 11.8], [-4.0, 1.41, 13.8], [-2.0, 5.66, 13.8], [-2.0, 4.24, 15.8], [-4.0, 2.83, 15.8], [-4.0, 1.41, 17.8], [-2.0, 0.0, 17.8], [-2.0, 4.24, 19.8], [-4.0, 2.83, 19.8], [-4.0, 1.41, 21.8], [-2.0, 5.66, 21.8], [-2.01, 4.23, 23.79], [-4.02, 2.83, 23.8], [-4.0, 1.42, 25.79], [-2.02, 0.01, 25.77], [-1.96, 4.47, 27.86], [-4.04, 2.92, 27.72], [-2.0, 5.14, 6.58], [-3.99, 1.94, 6.58], [-6.0, 4.23, 7.82], [-8.0, 2.85, 7.82], [-8.0, 1.42, 9.79], [-6.0, 0.0, 9.79], [-6.0, 4.25, 11.8], [-8.0, 2.83, 11.8], [0.0, 1.41, 13.8], [-6.0, 5.66, 13.8], [-6.0, 4.24, 15.8], [0.0, 2.83, 15.8], [0.0, 1.41, 17.8], [-6.0, 0.0, 17.8], [-6.0, 4.24, 19.8], [0.0, 2.83, 19.8], [0.0, 1.41, 21.8], [-6.0, 5.66, 21.8], [-6.01, 4.26, 23.82], [-8.0, 2.83, 23.8], [-8.0, 1.39, 25.77], [-6.0, 5.66, 25.84], [-5.98, 4.38, 27.91], [-0.17, 2.89, 27.7], [-6.0, 5.14, 6.58], [-7.99, 1.94, 6.58], [-4.95, 3.82, 49.42], [-0.65, 3.82, 49.42], [-2.8, 3.02, 48.83], [-6.8, 0.76, 48.89], [-0.69, 0.01, 48.45], [-4.91, 0.01, 48.45], [-2.8, 5.35, 48.4], [-6.8, 2.99, 48.28], [-4.34, 1.8, 47.36], [-1.27, 1.8, 47.36], [-5.21, 4.72, 46.58], [-0.39, 4.72, 46.57], [-2.8, 0.22, 45.89], [-6.8, 2.26, 45.83], [-0.79, 2.9, 45.51], [-4.82, 2.91, 45.5], [-2.8, 3.54, 45.27], [-6.8, 0.0, 45.09], [-4.34, 1.18, 44.3], [-1.26, 1.17, 44.3], [-5.26, 4.0, 43.65], [-0.34, 4.01, 43.65], [-2.79, 2.83, 42.82], [-6.79, 0.74, 42.75], [-0.8, 0.09, 42.46], [-4.8, 0.09, 42.46], [-2.8, 5.1, 42.17], [-6.8, 3.02, 42.1], [-4.33, 1.84, 41.27], [-1.26, 1.83, 41.27], [-5.26, 4.66, 40.62], [-0.33, 4.67, 40.62], [-2.8, 0.19, 39.79], [-6.81, 2.27, 39.72], [-0.8, 2.92, 39.43], [-4.8, 2.92, 39.43], [-2.79, 3.57, 39.14], [-6.79, 5.66, 39.07], [-4.34, 1.18, 38.24], [-1.26, 1.17, 38.24], [-5.26, 4.0, 37.59], [-0.34, 4.01, 37.59], [-2.79, 2.83, 36.76], [-6.79, 0.74, 36.69], [-0.8, 0.09, 36.4], [-4.8, 0.09, 36.4], [-2.8, 5.1, 36.11], [-6.8, 3.02, 36.04], [-4.33, 1.84, 35.21], [-1.26, 1.83, 35.21], [-5.3, 4.68, 34.62], [-0.3, 4.67, 34.61], [-2.84, 0.2, 33.52], [-6.79, 2.36, 33.5], [-0.8, 2.95, 33.47], [-4.77, 2.97, 33.47], [-2.78, 3.55, 33.19], [-6.81, 0.01, 33.04], [-4.47, 1.37, 32.1], [-1.18, 1.31, 32.13], [-5.2, 4.19, 31.73], [-0.39, 4.09, 31.6], [-2.68, 2.9, 30.84], [-6.83, 0.54, 30.65], [-0.87, 0.08, 30.18], [-4.79, 0.06, 30.2], [-2.85, 5.29, 30.79], [-6.68, 2.82, 30.62], [-4.38, 2.04, 29.33], [-0.72, 2.1, 29.3]], "relaxed_positions_A": [[-2.0, 4.23, 7.82], [-4.0, 2.85, 7.82], [-4.0, 1.42, 9.79], [-2.0, 0.0, 9.79], [-2.0, 4.25, 11.8], [-4.0, 2.83, 11.8], [-4.0, 1.41, 13.8], [-2.0, 5.66, 13.8], [-2.0, 4.24, 15.8], [-4.0, 2.83, 15.8], [-4.0, 1.41, 17.8], [-2.0, 0.0, 17.8], [-2.0, 4.24, 19.8], [-4.0, 2.83, 19.8], [-4.0, 1.41, 21.8], [-2.0, 5.66, 21.8], [-2.01, 4.23, 23.78], [-4.02, 2.83, 23.79], [-3.99, 1.42, 25.79], [-2.01, 0.02, 25.75], [-1.97, 4.48, 27.85], [-4.05, 2.93, 27.71], [-2.0, 5.14, 6.58], [-3.99, 1.94, 6.58], [-6.0, 4.23, 7.82], [-8.0, 2.85, 7.82], [-8.0, 1.42, 9.79], [-6.0, 0.0, 9.79], [-6.0, 4.25, 11.8], [-8.0, 2.83, 11.8], [0.0, 1.41, 13.8], [-6.0, 5.66, 13.8], [-6.0, 4.24, 15.8], [0.0, 2.83, 15.8], [0.0, 1.41, 17.8], [-6.0, 0.0, 17.8], [-6.0, 4.24, 19.8], [0.0, 2.83, 19.8], [0.0, 1.41, 21.8], [-6.0, 5.66, 21.8], [-6.01, 4.26, 23.81], [-8.0, 2.83, 23.8], [-8.0, 1.39, 25.78], [-6.0, 5.66, 25.83], [-5.99, 4.37, 27.91], [-0.19, 2.9, 27.69], [-6.0, 5.14, 6.58], [-7.99, 1.94, 6.58], [-4.94, 3.82, 49.43], [-0.65, 3.82, 49.43], [-2.79, 3.02, 48.84], [-6.79, 0.75, 48.9], [-0.68, 0.01, 48.46], [-4.9, 0.01, 48.46], [-2.79, 5.35, 48.41], [-6.79, 2.98, 48.29], [-4.33, 1.8, 47.37], [-1.26, 1.79, 47.37], [-5.2, 4.71, 46.59], [-0.38, 4.71, 46.58], [-2.79, 0.22, 45.9], [-6.79, 2.26, 45.84], [-0.78, 2.9, 45.52], [-4.81, 2.9, 45.52], [-2.79, 3.54, 45.28], [-6.79, 0.0, 45.1], [-4.33, 1.18, 44.31], [-1.25, 1.17, 44.31], [-5.25, 4.0, 43.66], [-0.33, 4.0, 43.66], [-2.79, 2.83, 42.83], [-6.79, 0.74, 42.76], [-0.79, 0.09, 42.47], [-4.79, 0.09, 42.47], [-2.8, 5.1, 42.18], [-6.79, 3.01, 42.11], [-4.33, 1.84, 41.28], [-1.25, 1.83, 41.28], [-5.25, 4.66, 40.63], [-0.32, 4.66, 40.63], [-2.79, 0.18, 39.8], [-6.8, 2.27, 39.73], [-0.79, 2.92, 39.44], [-4.79, 2.92, 39.44], [-2.79, 3.56, 39.15], [-6.79, 5.65, 39.08], [-4.33, 1.18, 38.25], [-1.25, 1.17, 38.25], [-5.25, 4.0, 37.6], [-0.33, 4.0, 37.6], [-2.79, 2.83, 36.77], [-6.79, 0.74, 36.7], [-0.79, 0.09, 36.41], [-4.79, 0.09, 36.41], [-2.8, 5.1, 36.12], [-6.79, 3.01, 36.05], [-4.33, 1.84, 35.22], [-1.25, 1.83, 35.22], [-5.28, 4.68, 34.61], [-0.3, 4.66, 34.61], [-2.84, 0.19, 33.53], [-6.79, 2.34, 33.52], [-0.8, 2.94, 33.47], [-4.76, 2.96, 33.48], [-2.77, 3.54, 33.21], [-6.81, 0.0, 33.04], [-4.45, 1.36, 32.1], [-1.18, 1.29, 32.14], [-5.19, 4.17, 31.73], [-0.37, 4.08, 31.61], [-2.68, 2.88, 30.86], [-6.82, 0.51, 30.64], [-0.86, 0.06, 30.16], [-4.78, 0.04, 30.18], [-2.84, 5.25, 30.78], [-6.68, 2.8, 30.63], [-4.34, 2.03, 29.31], [-0.7, 2.1, 29.29]], "largest_force_eV_per_A": 0.057}, "notes_on_the_results": {"warnings": ["Alone, the slab of Ge has states deep in its gap, as a face that isn't fully reconstructed does. Its bare levels, the dipole and the work may therefore be far from a real surface's."]}, "run_times": ["structure search with the learned potential PET-MAD and D3 (118 atoms): 156 s on 16 vCPUs (AMD EPYC).", "r²SCAN+rVV10 potentials and edges of a bulk crystal in our DFT code, 2 runs (2 to 20 atoms): 3 to 13 s each on 16 vCPUs (AMD EPYC).", "HSE06 band edges of a bulk crystal in our DFT code (2 atoms): 4 s on 16 vCPUs (AMD EPYC).", "HSE06 band edges of a bulk crystal in our DFT code (20 atoms): 16 s on 60 vCPUs (AMD EPYC).", "r²SCAN+rVV10 relaxation of a slab in our DFT code, 3 runs (48 to 118 atoms): 48 to 344 s each on 16 vCPUs (AMD EPYC, Intel Xeon).", "r²SCAN+rVV10 single point of a slab in our DFT code, 3 runs (48 to 118 atoms): 32 to 196 s each on 16 vCPUs (AMD EPYC, Intel Xeon)."]}